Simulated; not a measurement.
{"formula": "Nd4Zr3O12", "space_group": "P-1", "property": "band gap", "method": {"name": "HSE06, without phonons or spin–orbit coupling", "program": "our DFT code", "known_error": "In our tests on crystals other than halides to which it gave 4 to 6 eV, HSE06 missed 14 measured band gaps by 0.4 eV on average, nearly always too narrow, and 28 edges of absorption by as much, either way."}, "notes": ["HSE06's band edges were sought on its k-mesh, at points where the ground state's bands lie at or near their edges, and where its own levels pointed to a narrower gap. So a place that symmetry doesn't fix is usually taken from those bands, and is only rough.", "Real 4f levels can lie within the gap, and absorb light below it.", "Coordinates of k are in the reciprocal axes of the conventional cell.", "The remaining notes are on the crystal's structure and ground state.", "Nd is calculated as trivalent, with its 4f electrons held in the core, so their moment and levels are left out. Its PAW file is pslibrary's, regenerated with an added f projector that was set by agreement with VASP."], "caution": "The crystal's structure or ground state is in some doubt; see the notes after the results.", "values": {"band_gap_eV": 5.65, "gap_type": "indirect", "valence_top_at": "near k = (0.52, −0.42, 0.17)", "conduction_bottom_at": "zone-boundary point k = (0.5, 0, 0)", "least_direct_gap_eV": 5.74, "least_direct_gap_at": "near k = (−0.48, 0.48, 0.38)"}, "structure": {"cell": {"a": 6.458, "b": 6.553, "c": 6.779, "alpha": 99.9, "beta": 97.55, "gamma": 100.28}, "sites": [["Nd", "2i", 0.297, 0.1343, 0.6078], ["Nd", "2i", 0.3806, 0.6991, 0.8682], ["Zr", "1a", 0, 0, 0], ["Zr", "2i", 0.1546, 0.5984, 0.3363], ["O", "2i", 0.0032, 0.6845, 0.8666], ["O", "2i", 0.0791, 0.8974, 0.2901], ["O", "2i", 0.1637, 0.4339, 0.5749], ["O", "2i", 0.3087, 0.0605, 0.9402], ["O", "2i", 0.4014, 0.8054, 0.5586], ["O", "2i", 0.4116, 0.584, 0.1853]], "relaxed_in": "r²SCAN", "starting_structure": "a guess, made by putting other elements into another crystal's structure, and relaxing or resizing it with learned potentials"}, "ground_state": {"method": "r²SCAN", "program": "our DFT code", "energy_above_hull_meV_per_atom": 13, "band_gap_eV": 4.57, "magnetic_order_without_4f_moments": "none"}, "notes_on_the_results": {"notes": ["The remaining notes are on the crystal's structure and ground state.", "Learned potentials relaxed some other structures of this formula and put them higher, and DFT didn't calculate them, so one may still be lower."]}, "run_times": {"this_property": ["Our DFT code, HSE06 single point with band energies (19 atoms, 3×3×3 k-mesh, bands at 10 k-points): 3.4 min on 16 vCPUs (Intel Xeon)."]}}